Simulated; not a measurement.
{"formula": "SrGd2PdO5", "space_group": "P4/mbm", "property": "orbital make-up of the electronic states", "method": {"name": "r²SCAN, with Löwdin's projections of the states", "program": "our DFT code", "known_error": "In our tests on 61 crystals, our DFT code and VASP agreed within 0.05 eV on a centre and 1 point on a share nine times in ten, but another choice of orbitals often changes a share by 10 to 60% of itself, and typically moves a centre by 0.1 eV, or by 0.3 for an early metal's d and 0.7 for a metal's p."}, "notes": ["Our DFT code projects the states on free atoms' orbitals, made orthogonal by Löwdin's method, and our own script averages over energy, so counts and shares are approximate.", "A shell's centre is the mean energy of the middle 80% of its filled states, over all its element's atoms, and its marks are the means around their 10% and 90% points. Its count includes its share of the bonds, so a formally empty shell has one too.", "What a shell has below the lowest energy that is counted, as in the 2s bands of N, O and F, is left out, so its count can be short.", "r²SCAN puts Gd's filled 4f states about 3 eV too high, and its empty ones too low.", "Energies are from the valence-band top, and states are counted down to −12 eV. A shell may have gaps between its marks, so its centre is a mean and needn't be a level. Weight in a distant band can pull a mark far out, and the centre too.", "The shares of the highest filled and the lowest empty state are means over any states that are degenerate with them. Those within 0.3 eV can differ, since a flatter band nearby can outweigh that state.", "The rest of the states lies in shells that aren't named, such as most elements' outer s, or in no orbital, as between the atoms. Most metals' empty p shells aren't projected on, so their neighbours' counts and shares take in part of that weight.", "The empty d shell of Sr is projected on for the shares, and not for the counts.", "The d shells of Sr and Gd are wide enough to take in part of the neighbours' states, so their weight in the filled states can be too high.", "These states are calculated without spin–orbit coupling, which would split Gd 4f.", "The remaining notes are on the crystal's structure and ground state.", "The gap in r²SCAN is typically 20 to 30% too narrow, by our tests.", "r²SCAN can choose the wrong magnetic order, or give one to a crystal that really has none."], "structure": {"cell": {"a": 6.542, "c": 5.816}, "sites": [["Sr", "2a", 0, 0, 0], ["Gd", "4h", 0.1727, 0.6727, 0.5], ["Pd", "2d", 0, 0.5, 0], ["O", "2b", 0, 0, 0.5], ["O", "8k", 0.3547, 0.8547, 0.2501]], "relaxed_in": "r²SCAN", "starting_structure": "a guess, made by putting other elements into a known structure and scaling its cell"}, "values": {"filled_shells": {"Gd 5d": {"electrons_per_atom": 1.3, "centre_eV": -3.11, "lower_mark_eV": -5.1, "upper_mark_eV": -1.2}, "Gd 4f": {"electrons_per_atom": 7.1, "centre_eV": -2.95, "lower_mark_eV": -3.4, "upper_mark_eV": -2.3}, "Pd 4d": {"electrons_per_atom": 8.5, "centre_eV": -2.43, "lower_mark_eV": -5.3, "upper_mark_eV": -0.3}, "O 2p": {"electrons_per_atom": 5.0, "centre_eV": -2.69, "lower_mark_eV": -4.9, "upper_mark_eV": -0.6}}, "shares_within_0.3_eV_of_the_valence_band_top_percent": {"O 2p": 56, "Pd 4d": 38, "Gd 5d": 2, "Gd 4f": 1, "Sr 4d": 1, "the rest": 2}, "shares_within_0.3_eV_of_the_conduction_band_bottom_percent": {"Pd 4d": 45, "O 2p": 33, "Gd 5d": 8, "Gd 4f": 4, "the rest": 10}, "shares_of_the_highest_filled_state_percent": {"O 2p": 69, "Pd 4d": 27, "Sr 4d": 2, "Gd 5d": 1, "the rest": 1}, "shares_of_the_lowest_empty_state_percent": {"Pd 4d": 44, "O 2p": 31, "Gd 5d": 11, "Gd 4f": 2, "Sr 4d": 1, "the rest": 11}}, "ground_state": {"method": "r²SCAN", "program": "our DFT code", "energy_above_hull_meV_per_atom": 39, "magnetic_order": "antiferromagnetic"}, "run_times": {"this_property": ["Our DFT code, r²SCAN single point with density of states, 2 runs (18 atoms, 80 k-points, 810-point k-mesh for the density of states, spin-polarised): 93 s to 1.8 min each on 16 vCPUs (Intel Xeon).", "Of these, the runs added for the analysis of the shells (methods run: r²SCAN) used 28 vCPU-minutes.", "Of these, the runs added for the analysis of the band edges (methods run: r²SCAN) used 25 vCPU-minutes.", "A calculation may also rest on runs that weren't added for it."]}}